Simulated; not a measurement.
{"material": "Fm-3m NbN(100) on R-3m CuGaO₂(01-12)", "family": "metals on semiconductors and insulators", "design": {"substrate": "CuGaO2", "film": "NbN", "fit": 1}, "method": "One abrupt interface between two stoichiometric slabs in vacuum, at 0 K, with the film strained to the substrate. Indices are on the axes of each space group's standard setting. Each crystal was relaxed beforehand in r²SCAN+rVV10 in VASP. The learned potential PET-MAD ranked its faces and endings, and with D3 chose the arrangement, and but for magnetic metals and some other magnets set the film's thinning and inner displacements and each slab's far face, which DFT holds as they are. r²SCAN+rVV10 in our DFT code (PAW, 480 eV, dipole correction) relaxed up to 6 Å on each side of the interface, and the same atoms of each slab alone, for up to three pairs of endings. The values are those of the pair with the highest work of separation less the cost of its two cuts, which is the potential's less what the bare slabs gain in DFT. Band edges are those of the unstrained bulk crystals in HSE06, plus any spin–orbit shift from r²SCAN in VASP, lined up by the atoms' potentials in each slab's middle, and followed to the interface along any field there.", "check_against_measurements": {"summary": "The barriers were compared with published measurements on 249 pairs, whatever face was measured and with a pair's two barriers related by its measured gap, and were 0.45 eV off for electrons and 0.53 for holes (root mean square), with the largest misses on wide gaps. Their differences between two substrates under one metal beat predicting none, though for electrons only narrowly without the gaps of over 5 eV, but those between two metals on one substrate didn't: they were 0.44 eV off against 0.38, though 70% of those measured at 0.2 eV or more had the right sign. The works were compared with those of 62 pairs, mostly from liquid drops on ceramics or glass and then raised by 28% (the median by which the solid metals' calculated surface energies exceed their liquids' measured surface tensions), and were 0.76 J/m² too high on average, most of all on nitrides, SiC and diamond, and their differences were worse than predicting none (1.04 against 0.54 J/m²). The dipole is unchecked. Where two metals' barriers were calculated to differ by 0.65 eV or more, the measured difference was typically a third of that, so a ranking of metals is the calculation's, and may not hold in real contacts. The 25 electron barriers that were calculated at 0.6 eV or less, with 1.5 eV or more for holes, were 0.5 eV too low on average. About a fifth of the library was added after this comparison: most of its magnets, ordered alloys and semimetals, every crystal of over 24 atoms, and those with Pr, Nd or a noble gas. Eleven electron barriers with those metals, seven of them Cr's, were then 0.77 eV off, or 0.43 without Cr on BN, which was 2.2 eV too low. Three more were stopped unfinished.", "properties": {"electron barrier": {"bar": "missed, with an error in a change of substrate of 0.63 eV, against a bar of 0.40 and 1.31 for predicting no change", "least_change_taken_as_resolved": "0.65 eV"}, "hole barrier": {"bar": "missed, with an error in a change of substrate of 0.80 eV, against a bar of 0.40 and 1.71 for predicting no change", "least_change_taken_as_resolved": "0.8 eV"}}, "failed": {"a barrier's change between two metals on one substrate": "an error of 0.44 eV, against a bar of 0.40 and 0.38 for predicting no change", "work of separation": "an error in a change of 1.04 J/m², against a bar of 0.45 and 0.54 for predicting no change"}}, "known_limit": "Against measurements of liquid metals on crystals with a gap, this method's works of separation did worse than predicting no change. They are those of ideal, clean faces, and can be many times the measured ones, above all on diamond, SiC and nitrides. Our DFT code often warns that a k-mesh, which is shifted off Γ, lacks the crystal's symmetry. For 107 bulk crystals with that warning, the HSE06 gaps were within 0.1 eV of VASP's. Its effect on the slabs is untested.", "warnings": ["Nothing tests how far the two crystals would react in time, or whether this interface could be grown. Other faces, endings or oxygen contents can give very different values."], "substrate": {"formula": "CuGaO2", "space_group": "R-3m", "lattice_lengths_A": [2.96, 2.96, 17.18], "face": "(01-12)", "cells_in_the_ending": 1, "outer_planes_before_relaxing": "O, CuGa at 0.5 Å, O at 1.1 Å, O at 2.5 Å", "on_the_relaxed_bare_face": "each element's outermost atom lies at a depth of 0.0 Å for O, 0.6 Å for Cu and 0.6 Å for Ga", "hse06_gap_eV": 2.44, "r2scan_rvv10_gap_without_spin_orbit_coupling_eV": 1.27, "spin_orbit_coupling_included": true, "bare_ionisation_energy_eV": 5.92, "bare_electron_affinity_eV": 3.48}, "film": {"formula": "NbN", "space_group": "Fm-3m", "lattice_lengths_A": [4.404, 4.404, 4.404], "face": "(100)", "cells_in_the_ending": 1, "outer_planes_before_relaxing": "NbN, NbN at 2.2 Å", "on_the_relaxed_bare_face": "each element's outermost atom lies at a depth of 0.0 Å for N and 0.4 Å for Nb", "note": "The lattice lengths are the unstrained crystal's, and the bare levels the strained film's.", "bare_work_function_eV": 3.24}, "fit": "2 cells of NbN(100) on 1 of CuGaO₂(01-12), with [011] along [2-1-10], in 17.7 Å² and 60 atoms; the film is strained by −4.0% and −5.0% in the plane and +1.8% along its normal", "values": {"electron_barrier_eV": 0.62, "hole_barrier_eV": 1.82, "work_of_separation_J_per_m2": 2.01, "shortest_distance_across_A": 2.02, "interface_dipole_eV": -0.86}, "standard_errors": {}, "definitions": {"electron_barrier_eV": "The substrate's conduction edge less the Fermi level.", "hole_barrier_eV": "The Fermi level less the substrate's valence edge.", "work_of_separation_J_per_m2": "The energy to part the interface into two relaxed slabs, with the film still strained.", "shortest_distance_across_A": "The shortest distance between an atom of the substrate and one of the film.", "interface_dipole_eV": "How far joining raises the film's levels against the substrate's, from where a common vacuum level puts them."}, "search": ["the learned potential PET-MAD, with D3's dispersion, relaxed 32 placings, and has a work of separation of 1.83 J/m² for this one", "CuGaO₂ ends, before relaxing and in one cell of its face, in O, CuGa at 0.5 Å, O at 1.1 Å, O at 2.5 Å", "NbN ends, before relaxing and in one cell of its face, in NbN, NbN at 2.2 Å"], "other_endings": [], "bonding": "shortest distance across 2.02 Å (N–Ga, the film's atom first); contacts within 1.17 times their covalent radii and 0.7 Å of both atoms' shortest: N–Ga 5.7 per nm² at 2.02 Å, Nb–O 5.7 per nm² at 2.17 Å, Nb–Cu 5.7 per nm² at 3.11 Å", "structure": {"cell_A": [[2.96, 0.0, 0.0], [0.0, 5.976, 0.0], [0.0, 0.0, 48.0]], "symbols": "O Cu Ga O O Cu Ga O O Cu Ga O O Cu Ga O O Cu Ga O O Cu Ga O O Cu Ga O O Cu Ga O O Cu Ga O Nb N Nb N Nb N Nb N Nb N Nb N Nb N Nb N Nb N Nb N Nb N Nb N", "substrate_atoms": 36, "positions_from_the_learned_potential_A": [[2.96, 1.85, 6.92], [0.0, 0.08, 7.49], [1.48, 2.86, 7.51], [0.0, 4.23, 7.87], [1.48, 2.61, 9.42], [1.48, 0.84, 9.92], [2.96, 3.85, 9.86], [1.48, 5.04, 10.4], [0.0, 3.35, 11.8], [0.0, 1.58, 12.33], [1.48, 4.57, 12.33], [2.96, 5.78, 12.86], [1.48, 4.09, 14.25], [1.48, 2.31, 14.78], [0.0, 5.3, 14.78], [1.48, 0.54, 15.31], [0.0, 4.82, 16.71], [0.0, 3.04, 17.24], [1.48, 0.06, 17.24], [2.96, 1.27, 17.77], [1.48, 5.55, 19.17], [1.48, 3.78, 19.7], [0.0, 0.79, 19.7], [1.48, 2.0, 20.22], [0.0, 0.31, 21.62], [0.0, 4.51, 22.15], [1.48, 1.52, 22.15], [2.96, 2.73, 22.69], [1.48, 1.04, 24.09], [1.48, 5.24, 24.6], [2.96, 2.26, 24.6], [1.48, 3.45, 25.13], [2.96, 1.8, 26.58], [2.96, 5.95, 26.82], [1.48, 3.03, 27.06], [2.96, 4.23, 27.47], [1.49, 2.71, 40.75], [0.01, 4.21, 41.08], [0.0, 4.21, 38.82], [1.48, 2.72, 38.55], [1.48, 2.72, 36.35], [2.96, 4.21, 36.35], [2.95, 4.2, 34.23], [1.48, 2.72, 33.88], [1.48, 2.74, 31.59], [2.96, 4.22, 31.97], [2.96, 4.24, 29.64], [1.48, 2.69, 29.21], [1.49, 5.7, 40.75], [0.01, 1.22, 41.08], [0.0, 1.23, 38.82], [1.48, 5.71, 38.55], [1.48, 5.71, 36.35], [2.96, 1.23, 36.35], [2.95, 1.25, 34.23], [1.47, 5.72, 33.96], [1.48, 5.69, 31.67], [2.96, 1.23, 31.9], [2.96, 1.22, 29.69], [1.48, 5.74, 29.44]], "relaxed_positions_A": [[2.96, 1.85, 6.92], [0.0, 0.08, 7.49], [1.48, 2.86, 7.51], [0.0, 4.23, 7.87], [1.48, 2.61, 9.42], [1.48, 0.84, 9.92], [2.96, 3.85, 9.86], [1.48, 5.04, 10.4], [0.0, 3.35, 11.8], [0.0, 1.58, 12.33], [1.48, 4.57, 12.33], [2.96, 5.78, 12.86], [1.48, 4.09, 14.25], [1.48, 2.31, 14.78], [0.0, 5.3, 14.78], [1.48, 0.54, 15.31], [0.0, 4.82, 16.71], [0.0, 3.04, 17.24], [1.48, 0.06, 17.24], [2.96, 1.27, 17.77], [1.48, 5.55, 19.17], [1.48, 3.78, 19.7], [0.0, 0.79, 19.7], [1.48, 2.0, 20.22], [0.0, 0.31, 21.62], [0.0, 4.51, 22.15], [1.48, 1.52, 22.15], [2.96, 2.74, 22.67], [1.48, 1.05, 24.07], [1.48, 5.25, 24.59], [2.96, 2.27, 24.59], [1.48, 3.48, 25.12], [2.96, 1.78, 26.51], [2.96, 5.96, 26.91], [1.48, 3.01, 27.07], [2.96, 4.23, 27.53], [1.49, 2.55, 41.12], [0.01, 4.04, 41.44], [0.0, 4.05, 39.18], [1.48, 2.55, 38.91], [1.48, 2.56, 36.72], [2.96, 4.05, 36.72], [2.96, 3.98, 34.56], [1.48, 2.55, 33.93], [1.48, 2.58, 31.81], [2.96, 4.08, 32.11], [2.96, 4.06, 29.69], [1.48, 2.55, 29.03], [1.49, 5.54, 41.12], [0.01, 1.05, 41.44], [0.0, 1.06, 39.18], [1.48, 5.54, 38.91], [1.48, 5.54, 36.72], [2.96, 1.06, 36.72], [2.96, 1.13, 34.57], [1.48, 5.55, 34.33], [1.48, 5.52, 31.77], [2.96, 1.04, 32.05], [2.96, 1.18, 29.77], [1.48, 5.62, 29.66]], "largest_force_eV_per_A": 0.057}, "run_times": ["structure search with the learned potential PET-MAD and D3 (60 atoms): 162 s on 16 vCPUs (AMD EPYC).", "r²SCAN+rVV10 potentials and edges of a bulk crystal in our DFT code (4 atoms): 4 s on 16 vCPUs (AMD EPYC).", "HSE06 band edges of a bulk crystal in our DFT code (4 atoms): 13 s on 16 vCPUs (Intel Xeon).", "r²SCAN+rVV10 relaxation of a slab in our DFT code, 3 runs (24 to 60 atoms): 71 to 626 s each on 16 vCPUs (Intel Xeon).", "r²SCAN+rVV10 single point of a slab in our DFT code, 3 runs (24 to 60 atoms): 33 to 211 s each on 16 vCPUs (Intel Xeon)."]}